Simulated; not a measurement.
{"property": "segregation of a dopant, solute or vacancy to a planar fault", "host": "GaSb", "host_structure": "zinc-blende", "fault": "coherent twin boundary on (1 1 1)", "guest": "P on a site of Sb, neutral", "series": ["Guests on sites of Sb at the coherent twin boundary on (1 1 1) in zinc-blende GaSb"], "definition": "A segregation energy is that of the cell with the guest at a site, less that with it at the reference, 8.4 Å from the fault's middle. A negative one means that the fault binds the guest. The twin is a rotated one, which keeps the crystal's polarity. The record is for this charge alone, which needn't be the stable one.", "method": "r²SCAN, with plane waves and PAW, in a fixed periodic cell of 240 sites, in which the faults lie 18 Å apart and the guest 15.0 Å from its images. The learned potential PET-MAD, which knows no charge, relaxed 20 starts, with the guest or its neighbours pushed off each site. r²SCAN relaxed every atom, from each ideal site, shaken and without symmetry. The plane waves faded out smoothly about a cutoff of 360 eV, with Gaussian smearing of 0.01 eV, and energies are taken to zero width. The k-mesh was 2×2×1, shifted off Γ. The DFT code's search for lower electronic states ran on each final structure, and included magnetic ones. HSE06 and PBEsol repeated the main sites as single points on r²SCAN's structures, at 300 and 300 eV. The structures were scaled by 0.997 for PBEsol, which brings the pure host to that functional's own volume. There is no spin–orbit coupling, and no vibration or temperature. Neighbours are listed out to 3.24 Å, or to 1.22 times the nearest one's distance if that is more.", "known_errors": "No segregation energy has been checked against a measurement. Wider or longer cells moved ten guests' energies by 0.003 eV (3%) on average, and at most by 0.019. A search with about three times the starts, and harder shakes, changed one of 32 cases drawn at random by over 0.01 eV: an interstitial H, by 0.08. None of those guests had a lone pair.", "segregation_energy_on_the_site_nearest_the_fault's_middle_eV": {"r2SCAN": 0.023, "HSE06": 0.018, "PBEsol": 0.018}, "agreement": "The methods agree on the sign. They span 0.005, or 25% of their mean size.", "lowest_site_near_the_fault": {"height_ang": 4.88, "segregation_energy_eV": {"r2SCAN": 0.001, "HSE06": 0.001, "PBEsol": 0.0}}, "sites": [{"height_ang": 1.34, "segregation_energy_eV": {"r2SCAN": 0.023, "HSE06": 0.018, "PBEsol": 0.018}, "r2SCAN": {"without_the_guest": {"stacking": "hexagonal", "neighbours_ang": "3 Ga at 2.656, 1 Ga at 2.672", "bader_charge_e": -0.38}, "neighbours_ang": "3 Ga at 2.438, 1 Ga at 2.455", "move_off_the_site_ang": 0.01, "bader_charge_e": -0.86, "gap_on_a_mesh_that_misses_the_band_edges_eV": 1.1}}, {"height_ang": -2.22, "segregation_energy_eV": {"r2SCAN": 0.003, "HSE06": 0.003, "PBEsol": 0.002}, "r2SCAN": {"without_the_guest": {"stacking": "cubic", "neighbours_ang": "4 Ga at 2.656", "bader_charge_e": -0.38}, "neighbours_ang": "1 Ga at 2.434, 3 Ga at 2.440", "move_off_the_site_ang": 0.0, "bader_charge_e": -0.86, "gap_on_a_mesh_that_misses_the_band_edges_eV": 1.11}}, {"height_ang": 4.88, "segregation_energy_eV": {"r2SCAN": 0.001, "HSE06": 0.001, "PBEsol": 0.0}, "r2SCAN": {"without_the_guest": {"stacking": "cubic", "neighbours_ang": "4 Ga at 2.654", "bader_charge_e": -0.38}, "neighbours_ang": "1 Ga at 2.433, 3 Ga at 2.440", "move_off_the_site_ang": 0.0, "bader_charge_e": -0.86, "gap_on_a_mesh_that_misses_the_band_edges_eV": 1.12}}, {"height_ang": -5.76, "segregation_energy_eV": {"r2SCAN": -0.001}, "r2SCAN": {"without_the_guest": {"stacking": "cubic", "neighbours_ang": "4 Ga at 2.655", "bader_charge_e": -0.38}, "neighbours_ang": "2 Ga at 2.437, 2 Ga at 2.440", "move_off_the_site_ang": 0.0, "bader_charge_e": -0.86, "gap_on_a_mesh_that_misses_the_band_edges_eV": 1.12}}, {"height_ang": 8.42, "role": "the reference", "stands_at_eV": 0.0, "r2SCAN": {"without_the_guest": {"stacking": "cubic", "neighbours_ang": "4 Ga at 2.655", "bader_charge_e": -0.38}, "neighbours_ang": "2 Ga at 2.437, 2 Ga at 2.440", "move_off_the_site_ang": 0.0, "bader_charge_e": -0.86, "gap_on_a_mesh_that_misses_the_band_edges_eV": 1.11}}], "change_in_the_fault's_energy_for_each_percent_of_those_sites_mJ_per_m2": {"about": "It's an estimate for dilute guests spread at random, with no segregation. One part sums the energies on the 3 atomic planes of Sb nearest the fault, and is uncertain by about 0.1, from the reference alone. The other is from the fault's own stress, as each per cent changes the lattice by −0.114%, taken as alike along all axes.", "r2SCAN": -0.1, "its_parts": {"from_the_sites": 0.3, "from_the_lattice": -0.3}}, "relaxation_volume_at_the_reference_from_the_cell's_pressure_r2SCAN_ang3": -19.7, "clean_fault_r2SCAN": {"energy_mJ_per_m2": 21.5, "expansion_along_the_normal_ang": 0.014, "volume_for_each_site_ang3": 28.85}, "perfect_crystal_r2SCAN": {"space_group": "F-43m (216)", "unstrained_cell_to_which_the_indices_refer": {"a_ang": 6.132, "b_ang": 6.132, "c_ang": 6.132, "alpha": 90.0, "beta": 90.0, "gamma": 90.0}, "bulk_modulus_at_fixed_shape_and_sites_GPa": 54, "unstrained_gap_eV": 0.42}, "structures_r2SCAN": {"about": "The atoms are those nearest the guest, in Å from it, with z along the fault's normal.", "cell_ang": [[13.009, -7.511, 0.0], [0.0, 15.021, 0.0], [0.0, 0.0, 35.433]], "at_a_height_of_1.34_ang": ["P 0.000 0.000 0.000", "Ga 1.991 1.149 0.810", "Ga 0.000 -2.300 0.811", "Ga -1.992 1.150 0.811", "Ga 0.001 0.000 -2.455", "Sb 2.135 1.233 3.481", "Sb 0.000 -2.465 3.482", "Sb -2.135 1.233 3.482", "Sb 2.132 3.706 -0.005", "Sb 4.275 -0.007 -0.005", "Sb -2.143 -3.699 -0.005", "Sb -4.275 -0.007 -0.005", "Sb 2.143 -3.700 -0.006", "Sb -2.133 3.706 -0.005", "Sb -2.139 1.235 -3.506", "Sb 2.140 1.235 -3.506", "Sb 0.001 -2.470 -3.506"], "at_the_reference": ["P 0.000 0.000 0.000", "Ga -0.001 0.000 -2.435", "Ga 1.992 1.150 0.810", "Ga -0.001 -2.301 0.811", "Ga -1.993 1.150 0.811", "Sb 2.134 1.232 3.485", "Sb -2.138 -1.234 -3.482", "Sb 2.138 -1.234 -3.482", "Sb 0.000 2.468 -3.481", "Sb 0.000 -2.465 3.485", "Sb -2.135 1.232 3.485", "Sb 2.136 3.705 -0.001", "Sb 4.277 -0.003 -0.001", "Sb -2.141 -3.703 -0.001", "Sb 2.141 -3.703 -0.001", "Sb -4.277 -0.003 -0.001", "Sb -2.137 3.706 -0.001"]}, "run_times": ["r²SCAN relaxation of the perfect crystal, in the DFT code (2 atoms): 9 s on 8 vCPUs (AMD EPYC).", "r²SCAN relaxation of a fault, with single points of it and of the perfect crystal, in the DFT code (20 atoms): 244 s on 16 vCPUs (Intel Xeon).", "a search of a guest's sites and forms on the learned potential PET-MAD (240 atoms): 96 s on 16 vCPUs (AMD EPYC).", "r²SCAN runs of the wide cell without a guest, in the DFT code, 2 runs (240 atoms): 62 to 748 s each on 16 vCPUs (AMD EPYC, Intel Xeon).", "r²SCAN relaxation and single point of a guest at one site, in the DFT code, 5 runs (240 atoms): 885 to 1,547 s each on 16 vCPUs (AMD EPYC, Intel Xeon).", "HSE06 single points on r²SCAN's structures, in the DFT code (240 atoms): 144 s on one H100.", "PBEsol search for the perfect crystal's volume, in the DFT code (2 atoms): 5 s on 8 vCPUs (AMD EPYC).", "PBEsol single points on r²SCAN's structures, in the DFT code, 4 runs (240 atoms): 616 to 750 s each on 16 vCPUs (AMD EPYC 9755, Intel Xeon 6975P-C)."]}